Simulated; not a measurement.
{"material": "I4/mcm TiSb₂(112) on I4/mcm KInTe₂(211)", "family": "metals on semiconductors and insulators", "design": {"substrate": "KInTe2", "film": "TiSb2", "fit": 1}, "method": "One abrupt interface between two stoichiometric slabs in vacuum, at 0 K, with the film strained to the substrate. Indices are on the axes of each space group's standard setting. Each crystal was relaxed beforehand in r²SCAN+rVV10 in VASP. The learned potential PET-MAD ranked its faces and endings, and with D3 chose the arrangement, and but for magnetic metals and some other magnets set the film's thinning and inner displacements and each slab's far face, which DFT holds as they are. r²SCAN+rVV10 in our DFT code (PAW, 480 eV, dipole correction) relaxed up to 6 Å on each side of the interface, and the same atoms of each slab alone, for up to three pairs of endings. The values are those of the pair with the highest work of separation less the cost of its two cuts, which is the potential's less what the bare slabs gain in DFT. Band edges are those of the unstrained bulk crystals in HSE06, plus any spin–orbit shift from r²SCAN in VASP, lined up by the atoms' potentials in each slab's middle, and followed to the interface along any field there.", "check_against_measurements": {"summary": "The barriers were compared with published measurements on 249 pairs, whatever face was measured and with a pair's two barriers related by its measured gap, and were 0.45 eV off for electrons and 0.53 for holes (root mean square), with the largest misses on wide gaps. Their differences between two substrates under one metal beat predicting none, though for electrons only narrowly without the gaps of over 5 eV, but those between two metals on one substrate didn't: they were 0.44 eV off against 0.38, though 70% of those measured at 0.2 eV or more had the right sign. The works were compared with those of 62 pairs, mostly from liquid drops on ceramics or glass and then raised by 28% (the median by which the solid metals' calculated surface energies exceed their liquids' measured surface tensions), and were 0.76 J/m² too high on average, most of all on nitrides, SiC and diamond, and their differences were worse than predicting none (1.04 against 0.54 J/m²). The dipole is unchecked. Where two metals' barriers were calculated to differ by 0.65 eV or more, the measured difference was typically a third of that, so a ranking of metals is the calculation's, and may not hold in real contacts. The 25 electron barriers that were calculated at 0.6 eV or less, with 1.5 eV or more for holes, were 0.5 eV too low on average. About a fifth of the library was added after this comparison: most of its magnets, ordered alloys and semimetals, every crystal of over 24 atoms, and those with Pr, Nd or a noble gas. Eleven electron barriers with those metals, seven of them Cr's, were then 0.77 eV off, or 0.43 without Cr on BN, which was 2.2 eV too low. Three more were stopped unfinished.", "properties": {"electron barrier": {"bar": "missed, with an error in a change of substrate of 0.63 eV, against a bar of 0.40 and 1.31 for predicting no change", "least_change_taken_as_resolved": "0.65 eV"}, "hole barrier": {"bar": "missed, with an error in a change of substrate of 0.80 eV, against a bar of 0.40 and 1.71 for predicting no change", "least_change_taken_as_resolved": "0.8 eV"}}, "failed": {"a barrier's change between two metals on one substrate": "an error of 0.44 eV, against a bar of 0.40 and 0.38 for predicting no change", "work of separation": "an error in a change of 1.04 J/m², against a bar of 0.45 and 0.54 for predicting no change"}}, "known_limit": "Against measurements of liquid metals on crystals with a gap, this method's works of separation did worse than predicting no change. They are those of ideal, clean faces, and can be many times the measured ones, above all on diamond, SiC and nitrides.", "warnings": ["Nothing tests how far the two crystals would react in time, or whether this interface could be grown. Other faces, endings or oxygen contents can give very different values."], "substrate": {"formula": "KInTe2", "space_group": "I4/mcm", "lattice_lengths_A": [8.621, 8.621, 7.336], "face": "(211)", "cells_in_the_ending": 1, "outer_planes_before_relaxing": "KInTe, Te₂ at 0.9 Å, KInTe at 1.6 Å", "on_the_relaxed_bare_face": "each element's outermost atom lies at a depth of 0.0 Å for K, 0.2 Å for Te and 0.6 Å for In", "hse06_gap_eV": 1.61, "r2scan_rvv10_gap_without_spin_orbit_coupling_eV": 1.31, "spin_orbit_coupling_included": true, "bare_ionisation_energy_eV": 4.98, "bare_electron_affinity_eV": 3.37}, "film": {"formula": "TiSb2", "space_group": "I4/mcm", "lattice_lengths_A": [6.677, 6.677, 5.785], "face": "(112)", "cells_in_the_ending": 1, "outer_planes_before_relaxing": "Sb, Ti₂Sb₂ at 0.7 Å, Sb at 1.5 Å, Sb at 2.5 Å", "on_the_relaxed_bare_face": "each element's outermost atom lies at a depth of 0.0 Å for Sb and 0.9 Å for Ti", "note": "The lattice lengths are the unstrained crystal's, and the bare levels the strained film's.", "bare_work_function_eV": 4.52}, "fit": "3 cells of TiSb₂(112) on 2 of KInTe₂(211), with [3-1-1] along [01-1], in 159.8 Å² and 202 atoms; the film is strained by +4.8% and −2.8% in the plane and −0.6% along its normal", "values": {"electron_barrier_eV": 0.43, "hole_barrier_eV": 1.18, "work_of_separation_J_per_m2": 0.63, "shortest_distance_across_A": 2.8, "interface_dipole_eV": 0.72}, "standard_errors": {}, "definitions": {"electron_barrier_eV": "The substrate's conduction edge less the Fermi level.", "hole_barrier_eV": "The Fermi level less the substrate's valence edge.", "work_of_separation_J_per_m2": "The energy to part the interface into two relaxed slabs, with the film still strained.", "shortest_distance_across_A": "The shortest distance between an atom of the substrate and one of the film.", "interface_dipole_eV": "How far joining raises the film's levels against the substrate's, from where a common vacuum level puts them."}, "search": ["the learned potential PET-MAD, with D3's dispersion, relaxed 48 placings of 3 pairs of endings, and has a work of separation of 0.73 J/m² for this one", "KInTe₂ ends, before relaxing and in one cell of its face, in KInTe, Te₂ at 0.9 Å, KInTe at 1.6 Å", "TiSb₂ ends, before relaxing and in one cell of its face, in Sb, Ti₂Sb₂ at 0.7 Å, Sb at 1.5 Å, Sb at 2.5 Å"], "other_endings": ["in the same DFT with TiSb₂ ending in TiSb, Sb at 0.7 Å, Sb at 1.7 Å, Ti₂Sb₂ at 2.5 Å (the cut goes through a plane of Ti₂Sb₂, and leaves it partly filled, with TiSb), which ranks 0.05 J/m² behind: electron barrier 0.58 eV, hole barrier 1.03 eV, dipole +0.36 eV and work of separation 0.56 J/m², with a bare work function of 4.31 eV for TiSb₂ and Sb–In nearest across (its joined cell's furthest atom, of Sb, moved 1.14 Å)", "in the same DFT with TiSb₂ ending in Sb, Sb at 1.0 Å, Ti₂Sb₂ at 1.7 Å, Sb at 2.5 Å, which ranks 0.20 J/m² behind: electron barrier 0.51 eV, hole barrier 1.10 eV, dipole +0.60 eV and work of separation 0.47 J/m², with a bare work function of 4.48 eV for TiSb₂ and Sb–Te nearest across (its joined cell's furthest atom, of Te, moved 0.83 Å)"], "bonding": "shortest distance across 2.80 Å (Sb–In, the film's atom first); contacts within 1.17 times their covalent radii and 0.7 Å of both atoms' shortest: Sb–In 1.3 per nm² at 2.80–2.86 Å, Ti–Te 2.5 per nm² at 2.86–3.04 Å, Sb–Te 0.6 per nm² at 3.24 Å, Sb–K 3.1 per nm² at 3.46–3.90 Å, Ti–K 1.3 per nm² at 3.57–3.58 Å", "structure": {"cell_A": [[-1.442, 11.228, 0.0], [-14.229, 0.0, 0.0], [0.0, 0.0, 50.4]], "symbols": "K In Te Te Te Te K In K In Te Te Te Te K In K In Te Te Te Te K In K In Te Te Te Te K In K In Te Te Te Te K In K In Te Te Te Te K In K In Te Te Te Te K In K In Te Te Te Te K In K In Te Te Te Te K In K In Te Te Te Te K In K In Te Te Te Te K In K In Te Te Te Te K In K In Te Te Te Te K In K In Te Te Te Te K In Sb Ti Ti Sb Sb Sb Sb Ti Ti Sb Sb Sb Sb Ti Ti Sb Sb Sb Sb Ti Ti Sb Sb Sb Sb Ti Ti Sb Sb Sb Sb Ti Ti Sb Sb Sb Sb Ti Ti Sb Sb Sb Sb Ti Ti Sb Sb Sb Sb Ti Ti Sb Sb Sb Sb Ti Ti Sb Sb Sb Sb Ti Ti Sb Sb Sb Sb Ti Ti Sb Sb Sb Sb Ti Ti Sb Sb Sb Sb Ti Ti Sb Sb Sb Sb Ti Ti Sb Sb Sb", "substrate_atoms": 112, "positions_from_the_learned_potential_A": [[-1.76, 10.79, 7.55], [-1.5, 5.2, 8.12], [-4.15, 4.55, 7.71], [-5.43, 11.0, 8.14], [-7.44, 7.58, 8.1], [-7.49, 2.77, 8.88], [-3.87, 7.97, 9.16], [-3.18, 2.3, 9.1], [-5.76, 5.34, 10.84], [-6.41, 10.86, 10.82], [-2.09, 10.51, 11.1], [-2.18, 5.76, 11.58], [-4.07, 2.12, 11.77], [-5.54, 8.62, 12.28], [-0.5, 2.62, 12.53], [-1.22, 8.23, 12.53], [-3.83, 11.21, 14.24], [-3.11, 5.59, 14.24], [-5.9, 5.2, 14.49], [-5.94, 0.46, 14.99], [-2.16, 8.08, 15.19], [-2.21, 3.34, 15.69], [-5.72, 8.57, 15.94], [-5.0, 2.95, 15.94], [-7.61, 5.93, 17.65], [-6.89, 0.31, 17.65], [-4.01, 11.15, 17.9], [-4.05, 6.41, 18.4], [-5.94, 2.8, 18.61], [-7.43, 9.29, 19.11], [-2.39, 3.29, 19.36], [-3.11, 8.9, 19.36], [-4.28, 0.65, 21.06], [-5.0, 6.26, 21.06], [-7.79, 5.88, 21.31], [-0.72, 1.13, 21.82], [-4.05, 8.75, 22.02], [-4.1, 4.01, 22.52], [-7.61, 9.24, 22.77], [-6.89, 3.62, 22.77], [-2.39, 6.6, 24.48], [-1.67, 0.98, 24.48], [-4.46, 0.6, 24.73], [-5.95, 7.02, 25.19], [-0.69, 3.44, 25.48], [-2.25, 9.93, 25.89], [-4.26, 3.87, 26.1], [-5.07, 9.54, 26.15], [-6.21, 1.22, 28.0], [-6.89, 6.86, 27.84], [-2.56, 6.45, 27.87], [-2.62, 1.53, 29.37], [-6.15, 9.38, 28.81], [-5.72, 4.73, 29.39], [-2.7, 9.58, 29.23], [-1.67, 4.18, 29.28], [-8.88, 10.79, 7.55], [-8.62, 5.2, 8.12], [-11.27, 4.55, 7.71], [-12.55, 11.0, 8.14], [-14.56, 7.58, 8.1], [-0.38, 2.77, 8.88], [-10.98, 7.97, 9.16], [-10.29, 2.3, 9.1], [-12.88, 5.34, 10.84], [-13.52, 10.86, 10.82], [-9.21, 10.51, 11.1], [-9.29, 5.76, 11.58], [-11.19, 2.12, 11.77], [-12.65, 8.62, 12.28], [-7.61, 2.62, 12.53], [-8.33, 8.23, 12.53], [-10.94, 11.21, 14.24], [-10.22, 5.59, 14.24], [-13.01, 5.2, 14.49], [-13.06, 0.46, 14.99], [-9.28, 8.08, 15.19], [-9.32, 3.34, 15.69], [-12.83, 8.57, 15.94], [-12.11, 2.95, 15.94], [-14.72, 5.93, 17.65], [-14.0, 0.31, 17.65], [-11.12, 11.15, 17.9], [-11.17, 6.41, 18.4], [-13.06, 2.8, 18.61], [-14.55, 9.29, 19.11], [-9.5, 3.29, 19.36], [-10.22, 8.9, 19.36], [-11.39, 0.65, 21.06], [-12.11, 6.26, 21.06], [-14.9, 5.88, 21.31], [-7.84, 1.13, 21.82], [-11.17, 8.75, 22.02], [-11.21, 4.01, 22.52], [-14.72, 9.24, 22.77], [-14.0, 3.62, 22.77], [-9.5, 6.6, 24.48], [-8.78, 0.98, 24.48], [-11.57, 0.6, 24.73], [-12.99, 7.0, 25.13], [-7.81, 3.44, 25.48], [-9.32, 9.94, 25.89], [-11.35, 3.84, 26.2], [-12.11, 9.52, 26.06], [-13.4, 1.29, 28.07], [-14.02, 6.86, 27.74], [-9.64, 6.27, 28.13], [-9.98, 1.67, 29.28], [-13.27, 9.4, 28.73], [-13.08, 4.74, 29.46], [-9.91, 9.48, 29.23], [-8.52, 4.02, 29.41], [-5.15, 2.46, 42.85], [-2.98, 1.13, 41.9], [-5.88, 4.94, 41.9], [-6.08, 9.75, 42.17], [-4.32, 7.4, 42.12], [-7.42, 0.37, 41.47], [-3.04, 10.53, 40.32], [-9.0, 2.17, 39.55], [-7.57, 9.71, 39.58], [-6.34, 3.32, 39.62], [-4.58, 1.06, 39.57], [-4.95, 8.88, 38.86], [-7.61, 0.34, 37.88], [-6.45, 10.77, 37.12], [-7.83, 3.3, 37.14], [-2.32, 0.68, 37.15], [-2.0, 9.64, 37.1], [-5.24, 2.49, 36.38], [-5.07, 8.96, 35.37], [-6.72, 4.34, 34.63], [-3.84, 0.68, 34.71], [-8.32, 1.76, 34.68], [-7.97, 10.74, 34.67], [-2.72, 11.07, 33.9], [-5.36, 2.48, 32.8], [-2.73, 1.67, 32.18], [-5.56, 5.45, 32.22], [-5.69, 10.34, 32.24], [-3.89, 8.03, 32.11], [-7.33, 0.66, 31.61], [-0.89, 6.2, 42.85], [-12.94, 4.87, 41.9], [-1.61, 8.68, 41.9], [-0.37, 2.26, 42.17], [-14.29, 11.15, 42.12], [-3.16, 4.11, 41.47], [-11.57, 3.05, 40.32], [-4.74, 5.91, 39.55], [-1.87, 2.22, 39.58], [-2.08, 7.06, 39.62], [-14.54, 4.8, 39.57], [-13.47, 1.4, 38.86], [-3.35, 4.08, 37.88], [-0.74, 3.29, 37.12], [-3.57, 7.04, 37.14], [-12.28, 4.42, 37.15], [-10.52, 2.16, 37.1], [-0.97, 6.21, 36.4], [-13.59, 1.46, 35.4], [-2.46, 8.09, 34.71], [-13.78, 4.4, 34.7], [-4.06, 5.52, 34.7], [-2.28, 3.24, 34.67], [-11.22, 3.57, 33.82], [-1.07, 6.25, 32.96], [-12.69, 5.45, 32.2], [-1.33, 9.19, 32.47], [-14.27, 2.81, 32.35], [-12.53, 0.52, 32.11], [-3.02, 4.53, 31.72], [-10.85, 9.94, 42.85], [-8.68, 8.61, 41.9], [-10.14, 1.2, 41.9], [-10.34, 6.01, 42.17], [-8.58, 3.66, 42.12], [-13.13, 7.85, 41.47], [-7.31, 6.79, 40.32], [-14.7, 9.65, 39.55], [-11.83, 5.97, 39.58], [-12.04, 10.81, 39.62], [-10.28, 8.54, 39.57], [-9.21, 5.14, 38.86], [-13.32, 7.83, 37.88], [-10.71, 7.03, 37.12], [-13.54, 10.78, 37.14], [-8.02, 8.16, 37.15], [-6.26, 5.9, 37.1], [-10.94, 9.98, 36.38], [-9.34, 5.17, 35.4], [-10.99, 0.6, 34.63], [-9.54, 8.18, 34.68], [-13.99, 9.24, 34.76], [-12.19, 6.99, 34.59], [-6.94, 7.3, 33.84], [-11.07, 10.02, 32.75], [-8.38, 9.19, 32.36], [-9.9, 1.69, 32.14], [-9.99, 6.74, 32.1], [-8.35, 4.39, 32.25], [-13.16, 8.2, 31.59]], "relaxed_positions_A": [[-1.76, 10.79, 7.55], [-1.5, 5.2, 8.12], [-4.15, 4.55, 7.71], [-5.43, 11.0, 8.14], [-7.44, 7.58, 8.1], [-7.49, 2.77, 8.88], [-3.87, 7.97, 9.16], [-3.18, 2.3, 9.1], [-5.76, 5.34, 10.84], [-6.41, 10.86, 10.82], [-2.09, 10.51, 11.1], [-2.18, 5.76, 11.58], [-4.07, 2.12, 11.77], [-5.54, 8.62, 12.28], [-0.5, 2.62, 12.53], [-1.22, 8.23, 12.53], [-3.83, 11.21, 14.24], [-3.11, 5.59, 14.24], [-5.9, 5.2, 14.49], [-5.94, 0.46, 14.99], [-2.16, 8.08, 15.19], [-2.21, 3.34, 15.69], [-5.72, 8.57, 15.94], [-5.0, 2.95, 15.94], [-7.61, 5.93, 17.65], [-6.89, 0.31, 17.65], [-4.01, 11.15, 17.9], [-4.05, 6.41, 18.4], [-5.94, 2.8, 18.61], [-7.43, 9.29, 19.11], [-2.39, 3.29, 19.36], [-3.11, 8.9, 19.36], [-4.28, 0.65, 21.06], [-5.0, 6.26, 21.06], [-7.79, 5.88, 21.31], [-0.72, 1.13, 21.82], [-4.05, 8.75, 22.02], [-4.1, 4.01, 22.52], [-7.61, 9.24, 22.77], [-6.89, 3.62, 22.77], [-2.39, 6.6, 24.48], [-1.67, 0.98, 24.48], [-4.46, 0.6, 24.73], [-5.94, 7.02, 25.15], [-0.69, 3.44, 25.46], [-2.25, 9.93, 25.87], [-4.26, 3.86, 26.13], [-5.06, 9.52, 26.13], [-6.22, 1.21, 28.06], [-6.87, 6.85, 27.82], [-2.55, 6.46, 27.85], [-2.63, 1.49, 29.34], [-6.1, 9.36, 28.77], [-5.73, 4.73, 29.35], [-2.66, 9.55, 29.23], [-1.76, 4.17, 29.29], [-8.88, 10.79, 7.55], [-8.62, 5.2, 8.12], [-11.27, 4.55, 7.71], [-12.55, 11.0, 8.14], [-14.56, 7.58, 8.1], [-0.38, 2.77, 8.88], [-10.98, 7.97, 9.16], [-10.29, 2.3, 9.1], [-12.88, 5.34, 10.84], [-13.52, 10.86, 10.82], [-9.21, 10.51, 11.1], [-9.29, 5.76, 11.58], [-11.19, 2.12, 11.77], [-12.65, 8.62, 12.28], [-7.61, 2.62, 12.53], [-8.33, 8.23, 12.53], [-10.94, 11.21, 14.24], [-10.22, 5.59, 14.24], [-13.01, 5.2, 14.49], [-13.06, 0.46, 14.99], [-9.28, 8.08, 15.19], [-9.32, 3.34, 15.69], [-12.83, 8.57, 15.94], [-12.11, 2.95, 15.94], [-14.72, 5.93, 17.65], [-14.0, 0.31, 17.65], [-11.12, 11.15, 17.9], [-11.17, 6.41, 18.4], [-13.06, 2.8, 18.61], [-14.55, 9.29, 19.11], [-9.5, 3.29, 19.36], [-10.22, 8.9, 19.36], [-11.39, 0.65, 21.06], [-12.11, 6.26, 21.06], [-14.9, 5.88, 21.31], [-7.84, 1.13, 21.82], [-11.17, 8.75, 22.02], [-11.21, 4.01, 22.52], [-14.72, 9.24, 22.77], [-14.0, 3.62, 22.77], [-9.5, 6.6, 24.48], [-8.78, 0.98, 24.48], [-11.57, 0.6, 24.73], [-13.0, 6.99, 25.14], [-7.81, 3.44, 25.46], [-9.34, 9.94, 25.89], [-11.36, 3.83, 26.24], [-12.14, 9.51, 26.07], [-13.42, 1.3, 28.09], [-14.0, 6.86, 27.78], [-9.62, 6.27, 28.07], [-10.0, 1.71, 29.28], [-13.24, 9.41, 28.71], [-13.15, 4.73, 29.54], [-9.91, 9.47, 29.26], [-8.54, 4.06, 29.44], [-5.14, 2.5, 42.91], [-2.97, 1.18, 41.95], [-5.87, 4.99, 41.96], [-6.07, 9.8, 42.23], [-4.31, 7.45, 42.18], [-7.41, 0.41, 41.52], [-3.03, 10.58, 40.38], [-8.99, 2.22, 39.61], [-7.56, 9.76, 39.64], [-6.33, 3.37, 39.67], [-4.57, 1.1, 39.62], [-4.94, 8.93, 38.92], [-7.6, 0.39, 37.94], [-6.44, 10.82, 37.17], [-7.83, 3.35, 37.19], [-2.31, 0.73, 37.21], [-1.99, 9.69, 37.15], [-5.23, 2.51, 36.45], [-5.07, 8.96, 35.45], [-6.72, 4.36, 34.69], [-3.85, 0.7, 34.77], [-8.33, 1.79, 34.74], [-7.99, 10.76, 34.75], [-2.73, 11.1, 33.96], [-5.34, 2.51, 32.83], [-2.71, 1.67, 32.18], [-5.58, 5.49, 32.28], [-5.65, 10.39, 32.23], [-3.84, 8.1, 32.15], [-7.34, 0.65, 31.68], [-0.88, 6.25, 42.91], [-12.93, 4.92, 41.95], [-1.61, 8.73, 41.96], [-0.37, 2.31, 42.23], [-14.28, 11.19, 42.18], [-3.15, 4.16, 41.52], [-11.56, 3.1, 40.38], [-4.73, 5.96, 39.61], [-1.86, 2.27, 39.64], [-2.07, 7.11, 39.67], [-14.54, 4.85, 39.62], [-13.46, 1.45, 38.92], [-3.34, 4.13, 37.94], [-0.74, 3.33, 37.17], [-3.56, 7.09, 37.19], [-12.28, 4.47, 37.21], [-10.51, 2.21, 37.15], [-0.97, 6.24, 36.48], [-13.59, 1.49, 35.44], [-2.46, 8.12, 34.78], [-13.8, 4.42, 34.77], [-4.06, 5.55, 34.77], [-2.3, 3.26, 34.71], [-11.22, 3.58, 33.88], [-1.04, 6.29, 33.01], [-12.64, 5.49, 32.26], [-1.31, 9.24, 32.53], [-14.28, 2.81, 32.42], [-12.49, 0.54, 32.11], [-3.0, 4.57, 31.77], [-10.85, 9.99, 42.91], [-8.67, 8.66, 41.95], [-10.13, 1.25, 41.96], [-10.33, 6.05, 42.23], [-8.58, 3.71, 42.18], [-13.12, 7.9, 41.52], [-7.3, 6.84, 40.38], [-14.7, 9.7, 39.61], [-11.82, 6.02, 39.64], [-12.04, 10.86, 39.67], [-10.27, 8.59, 39.62], [-9.2, 5.19, 38.92], [-13.31, 7.87, 37.94], [-10.7, 7.08, 37.17], [-13.53, 10.83, 37.19], [-8.01, 8.21, 37.21], [-6.25, 5.95, 37.15], [-10.94, 10.0, 36.46], [-9.34, 5.18, 35.46], [-10.99, 0.61, 34.69], [-9.56, 8.18, 34.75], [-13.97, 9.26, 34.81], [-12.22, 6.99, 34.7], [-6.94, 7.31, 33.95], [-11.03, 10.02, 32.81], [-8.32, 9.19, 32.44], [-9.92, 1.69, 32.19], [-9.9, 6.81, 32.12], [-8.29, 4.43, 32.26], [-13.13, 8.19, 31.7]], "largest_force_eV_per_A": 0.023}, "run_times": ["structure search with the learned potential PET-MAD and D3 (202 atoms): 496 s on 16 vCPUs (AMD EPYC).", "r²SCAN+rVV10 potentials and edges of a bulk crystal in our DFT code (8 atoms): 5 s on 16 vCPUs (AMD EPYC).", "HSE06 band edges of a bulk crystal in our DFT code (8 atoms): 10 s on 16 vCPUs (AMD EPYC).", "r²SCAN+rVV10 relaxation of a slab in our DFT code, 7 runs (90 to 202 atoms): 128 to 2,297 s each on 16 vCPUs (AMD EPYC).", "r²SCAN+rVV10 single point of a slab in our DFT code, 3 runs (202 atoms): 260 to 279 s each on 60 vCPUs (AMD EPYC).", "r²SCAN+rVV10 single point of a slab in our DFT code, 4 runs (90 to 112 atoms): 103 to 188 s each on 16 vCPUs (AMD EPYC)."]}